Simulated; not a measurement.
{"property": "how strain changes a point defect's energies", "host": "wurtzite ZnO", "formula": "ZnO", "defect": "S on a site of O paired with S on a site of O", "symbol": "S_O–S_O", "method": "Plane-wave PAW DFT, in a supercell of 140 sites with one k-point away from Γ, Gaussian smearing of 0.01 eV and no symmetry, at 0 K and without vibrations, dispersion or spin–orbit coupling. Each charge starts from its own lowest site, structure and spin, which a search of many sites, rebonded shapes and random moves had found in r²SCAN and HSE06, without strain and with an older build. HSE06 relaxed the atoms to 0.005 eV/Å without strain, and to 0.01 at each strain of the series. DD-r²SCAN and r²SCAN each moved the atoms again, without strain. Each method has its own lattice and elastic constants, and its cutoff's middle is 510 eV in HSE06, 570 eV in DD-r²SCAN and 570 eV in r²SCAN. DD-r²SCAN is a dielectric-dependent global hybrid on r²SCAN, whose 23.1% of exact exchange is the inverse of r²SCAN's optical permittivity. Each relaxed cell was searched for lower electronic states. A strained one starts from the unstrained structure and magnetic order, so another form may come lower under strain. Dipoles come from the stress less the perfect supercell's, averaged over the defect's own symmetry. Charged formation energies have Kumagai and Oba's correction, with r²SCAN's static permittivity and its slope in the strain. Their dipoles take the band edge's own slope, in place of the program's estimated offset.", "known_error": "Against measurements, and as a share of their mean size, HSE06 missed the volumes of 12 dopants in Si, Ge, GaAs and diamond by 20% on average, the pressure shifts of 16 levels in Si, Ge, GaAs and InP by 19%, and the traceless dipoles of 6 defects in Si and diamond by 26%, with every clear sign right. Most of those levels' shifts are largely the band's own. No other host was checked, and so no oxide or nitride.", "definitions": "Strain and stress are positive in tension. The conventional cell's a lies along x and its b in the plane of x and y, and tensors are listed as xx, yy, zz, yz, xz and xy. The elastic dipole is minus the formation energy's slope in the strain, with the atoms' chemical potentials fixed. The relaxation volume is that energy's slope in the pressure, where 1 Å³ is 6.24 meV/GPa. It's the crystal's change of volume at a fixed number of sites. An atom's listed neighbours are only its nearest, and may leave out bonds that are over about a tenth longer. A charged defect's values depend on where its electrons go, and have the Fermi level tied to the valence band's top unless they name the conduction band. Where a strain splits either edge, dipoles and slopes take its mean, while the series takes the highest valence state and the lowest conduction one. Under biaxial strain the crystal is a film on the named plane with a free face, and under uniaxial stress a bar along the named direction with free sides, both by linear elasticity. Slopes are for the printed orientation under each equivalent plane or direction. The series takes at each sign the one that lowers the energy most, as if the defect could turn. Each charge is oriented and turned by itself, so the difference of two charges' printed slopes needn't be a level's. The values hold only for the printed form and its copies under the host's symmetry. Any form on an unlike site or along an unlike bond (basal instead of along c, or the reverse) wasn't strained, though it can lie close in energy and have slopes of the other sign.", "notes": ["At the charge 0: In the search this pair lay above its separated parts at every Fermi level, so it isn't bound, and would last only while they can't move."], "host_crystal": {"space_group": "P6_3mc", "a_b_c_Å": {"HSE06": [3.249, 3.249, 5.221], "DD-r²SCAN": [3.226, 3.226, 5.176], "r²SCAN": [3.236, 3.236, 5.211]}, "volume_per_atom_Å3": {"HSE06": 11.94, "DD-r²SCAN": 11.66, "r²SCAN": 11.81}, "bulk_modulus_GPa": {"HSE06": 145, "DD-r²SCAN": 158, "r²SCAN": 150}, "elastic_constants_in_HSE06_GPa": {"C11": 213, "C12": 121, "C13": 105, "C33": 219, "C44": 43, "C66": 46}, "band_gap_eV": {"HSE06": 2.52, "DD-r²SCAN": 3.41, "r²SCAN": 1.26}, "gap_under_pressure_meV_per_GPa": {"HSE06": 16.1, "DD-r²SCAN": 15.4, "r²SCAN": 10.3}, "dipole_to_add_per_unit_charge_for_the_conduction_band_in_HSE06_eV": [1.6, 1.6, 3.6, 0.0, 0.0, 0.0]}, "states": [{"charge": 2, "net_spin_μB": 0, "structure_in_HSE06": {"point_group_within_0.1_Å": "m", "in_words": "One S has 1 S at 2.12 Å and 3 Zn at 2.35 to 2.38 Å, and lies 0.57 Å from a site of O, which in the perfect crystal has 4 neighbours at a mean 1.98 Å. A second has the same distances. One Zn lies between the sites, with 2 O at 1.85 Å, 2 S at 2.38 Å and 1 Zn at 2.66 Å. A site of Zn, which in the perfect crystal has 4 neighbours at a mean 1.98 Å, is empty, with 2 S at 1.61 Å and 2 O at 2.26 to 2.27 Å from its middle. The host's other largest moves are Zn by 0.40 Å, Zn by 0.40 Å, Zn by 0.35 Å and Zn by 0.35 Å.", "nearest_atoms_Å": ["S 1.06 0.69 -0.48", "Zn 0.00 -1.06 0.74", "S -1.06 0.69 -0.48", "O 0.00 -0.42 2.48", "O 0.00 -2.47 -0.46", "Zn 1.59 2.83 0.34", "Zn -1.58 2.83 0.34", "Zn 1.59 0.61 -2.80", "Zn -1.59 0.61 -2.80", "Zn 0.00 -2.36 3.06"]}, "Bader_charges_and_volumes_in_HSE06": "S -0.55 e and 21.1 Å³; S -0.55 e and 21.1 Å³; Zn +1.19 e and 10.5 Å³; the perfect host's O -1.31 e and 13.4 Å³; the perfect host's Zn +1.31 e and 10.4 Å³", "elastic_dipole_eV": {"HSE06": [19.7, 30.6, 29.6, 1.0, 0.0, 0.0], "DD-r²SCAN": [20.8, 31.9, 31.3, 1.2, 0.0, 0.0], "r²SCAN": [19.9, 30.3, 30.1, 1.0, 0.0, 0.0]}, "relaxation_volume_Å3": {"HSE06": 29.5, "DD-r²SCAN": 28.5, "r²SCAN": 28.6}, "relaxation_volume_with_the_Fermi_level_at_the_conduction_band_Å3": {"HSE06": 34.7, "DD-r²SCAN": 33.4, "r²SCAN": 31.9}, "slopes_of_the_formation_energy": {"meV_per_%_of_biaxial_strain": {"(0 0 1)": {"HSE06": -221, "DD-r²SCAN": -206, "r²SCAN": -196}}, "meV_per_%_of_strain_under_uniaxial_stress": {"[1 0 0]": {"HSE06": 16, "DD-r²SCAN": 25, "r²SCAN": 25}, "[1 1 0], [0 1 0]": {"HSE06": -101, "DD-r²SCAN": -97, "r²SCAN": -90}}}}, {"charge": 0, "net_spin_μB": 0, "structure_in_HSE06": {"point_group_within_0.1_Å": "m", "in_words": "One S has 4 Zn at 2.24 to 2.26 Å, and lies on a site of O, which in the perfect crystal has 4 neighbours at a mean 1.98 Å. A second has the same distances. The host's other largest moves are Zn by 0.33 Å, Zn by 0.33 Å and Zn by 0.32 Å.", "nearest_atoms_Å": ["S -0.85 1.49 0.01", "S 0.85 -1.49 -0.01", "Zn -2.69 2.52 0.76", "Zn 0.82 -3.59 0.76", "Zn 2.63 -0.33 0.74", "Zn -1.02 -0.59 0.83", "Zn 1.03 2.47 0.75", "Zn -0.82 1.40 -2.25", "Zn 0.80 -1.41 -2.27"]}, "Bader_charges_and_volumes_in_HSE06": "S -1.00 e and 22.4 Å³; S -1.00 e and 22.4 Å³", "elastic_dipole_eV": {"HSE06": [22.0, 22.0, 22.9, 0.0, 0.0, 0.0], "DD-r²SCAN": [23.4, 23.5, 24.4, 0.0, 0.0, 0.0], "r²SCAN": [21.8, 21.9, 22.9, 0.0, 0.0, -0.1]}, "relaxation_volume_Å3": {"HSE06": 24.6, "DD-r²SCAN": 24.1, "r²SCAN": 23.7}, "slopes_of_the_formation_energy": {"meV_per_%_of_biaxial_strain": {"(0 0 1)": {"HSE06": -221, "DD-r²SCAN": -218, "r²SCAN": -206}}, "meV_per_%_of_strain_under_uniaxial_stress": {"[1 0 0], [1 1 0], [0 1 0]": {"HSE06": -62, "DD-r²SCAN": -60, "r²SCAN": -54}}}}], "levels": [{"transition": "(+2/0)", "notes": ["In r²SCAN it lies outside the gap."], "above_the_valence_band_eV": {"HSE06": 0.58, "DD-r²SCAN": 0.91, "r²SCAN": -0.35}, "growth_of_its_distance_from_the_valence_band_meV_per_GPa": {"HSE06": -15, "DD-r²SCAN": -14, "r²SCAN": -15}, "growth_of_its_distance_from_the_conduction_band_meV_per_GPa": {"HSE06": 31, "DD-r²SCAN": 29, "r²SCAN": 26}}], "agreement_of_the_methods": "Each of the defect's volumes and slopes has 3 methods. Of the 10 that aren't close to zero, they agree on every sign, and their range is a median 11% of the largest size. They agree on the order of the charges' volumes.", "series_in_HSE06": {"hydrostatic_pressure": {"volume_change_%": [-1.5, 0.0, 1.5], "pressure_GPa": [2.25, 0.0, -2.1], "band_gap_eV": [2.559, 2.524, 2.489], "charge_+2": {"change_in_formation_energy_meV": [400, 0, -395], "the_same_at_the_conduction_band_meV": [469, 0, -466], "mean_distance_from_S_to_its_1_nearest_S_Å": [2.118, 2.12, 2.121]}, "charge_0": {"change_in_formation_energy_meV": [339, 0, -330], "mean_distance_from_S_to_its_4_nearest_Zn_Å": [2.239, 2.248, 2.257]}, "(+2/0)_above_the_valence_band_eV": [0.552, 0.582, 0.615]}, "biaxial_strain_on_(0 0 1)": {"strain_%": [-2.0, -1.0, 0.0, 1.0, 2.0], "stress_GPa": [-4.88, -2.39, 0.0, 2.27, 4.43], "volume_change_per_unit_strain": 1.04, "band_gap_eV": [2.508, 2.519, 2.524, 2.523, 2.516], "rise_of_the_valence_top_beyond_its_mean_slope_meV": [2, 1, 0, 1, 3], "charge_+2": {"change_in_formation_energy_meV": [398, 209, 0, -229, -478], "the_same_at_the_conduction_band_meV": [366, 199, 0, -232, -494], "mean_distance_from_S_to_its_1_nearest_S_Å": [2.117, 2.119, 2.12, 2.121, 2.12]}, "charge_0": {"change_in_formation_energy_meV": [438, 220, 0, -222, -445], "mean_distance_from_S_to_its_4_nearest_Zn_Å": [2.237, 2.242, 2.248, 2.255, 2.263]}, "(+2/0)_above_the_valence_band_eV": [0.602, 0.588, 0.582, 0.586, 0.599]}, "uniaxial_stress_along_[1 0 0]_unless_another_is_named": {"strain_%": [-1.0, 0.0, 1.0], "stress_GPa": [-1.33, 0.0, 1.3], "volume_change_per_unit_strain": 0.29, "band_gap_eV": [2.506, 2.524, 2.507], "rise_of_the_valence_top_beyond_its_mean_slope_meV": [17, 0, 16], "charge_+2": {"direction": ["[1 0 0]", null, "[1 1 0]"], "change_in_formation_energy_meV": [15, 0, -70], "the_same_at_the_conduction_band_meV": [-21, 0, -104], "mean_distance_from_S_to_its_1_nearest_S_Å": [2.119, 2.12, 2.12]}, "charge_0": {"change_in_formation_energy_meV": [60, 0, -63], "mean_distance_from_S_to_its_4_nearest_Zn_Å": [2.246, 2.248, 2.25]}, "(+2/0)_above_the_valence_band_eV": [0.605, 0.582, 0.586]}}, "run_times": ["HSE06 relaxation and search for lower states of the perfect supercell, in the DFT code (140 atoms): 24 s on one H200.", "HSE06 relaxation and search for lower states, in the DFT code, 2 runs (140 atoms): 30 to 31 s each on one H100.", "HSE06 relaxations and searches for lower states under strain of the perfect supercell, in the DFT code (140 atoms): 40 s on one H100.", "HSE06 relaxations and searches for lower states under strain of the perfect supercell, in the DFT code, 3 runs (140 atoms): 40 to 72 s each on one H200.", "HSE06 relaxations and searches for lower states under strain, in the DFT code, 2 runs (140 atoms): 157 to 195 s each on one H100.", "DD-r²SCAN relaxation and search for lower states of the perfect supercell, in the DFT code (140 atoms): 31 s on one H200.", "DD-r²SCAN relaxation and search for lower states, in the DFT code, 2 runs (140 atoms): 35 to 45 s each on one H100.", "r²SCAN relaxation and search for lower states of the perfect supercell, in the DFT code (140 atoms): 112 s on 8 vCPUs (AMD EPYC).", "r²SCAN relaxation and search for lower states, in the DFT code, 2 runs (140 atoms): 167 to 171 s each on 8 vCPUs (AMD EPYC 9755)."]}